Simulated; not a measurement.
{"series": "Pairs of Al on a site of Mg with a defect on a site of O in rock-salt MgO, at the charge 0", "what_changes": "the partner", "about": "These values are gathered from the members' own records, and the series may have further members that aren't given here. A pair of members is compared in the methods that have both. The methods disagree on it if two put it in opposite orders, each by more than any stated margin, and it's otherwise too close to tell if one is within that margin. Signs are counted likewise. A percentage is null where the mean size is within the margin. Agreement between methods doesn't show that they're right.", "quantities": [{"quantity": "the relaxation volume, in Å³", "methods_and_checks": ["Plane-wave PAW DFT, from supercells' stresses, with each method on its own lattice. Against measurements, and as a share of their mean size, HSE06 missed the volumes of 12 dopants in Si, Ge, GaAs and diamond by 20% on average, the pressure shifts of 16 levels in Si, Ge, GaAs and InP by 19%, and the traceless dipoles of 6 defects in Si and diamond by 26%, with every clear sign right. Most of those levels' shifts are largely the band's own. No other host was checked, and so no oxide or nitride."], "members": [{"member": "F on a site of O", "HSE06": 10.2, "DD-r²SCAN": 9.6, "r²SCAN": 10.1}, {"member": "N on a site of O", "HSE06": -1.1, "DD-r²SCAN": -0.9, "r²SCAN": -0.9}], "agreement": {"margin": 0.7, "all methods": {"on_each_member's_sign": {"agree": 2, "disagree": 0}, "on_each_pair's_order": {"agree": 1, "disagree": 0}}, "DD-r²SCAN against HSE06": {"on_each_member's_sign": {"agree": 2, "disagree": 0}, "on_each_pair's_order": {"agree": 1, "disagree": 0}, "mean_difference": -0.2, "mean_absolute_difference_as_percent_of_the_mean_size": 7.1, "mean_absolute_difference_in_changes_between_members_as_percent_of_their_mean_size": 7.1}, "r²SCAN against HSE06": {"on_each_member's_sign": {"agree": 2, "disagree": 0}, "on_each_pair's_order": {"agree": 1, "disagree": 0}, "mean_difference": 0.05, "mean_absolute_difference_as_percent_of_the_mean_size": 2.7, "mean_absolute_difference_in_changes_between_members_as_percent_of_their_mean_size": 2.7}}}]}